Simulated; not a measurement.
{"material": "Fd-3m TiW(110) [bcc (110)] on F-43m BP(110)", "family": "metals on semiconductors and insulators", "design": {"substrate": "BP", "film": "TiW", "fit": 1}, "method": "One abrupt interface between two stoichiometric slabs in vacuum, at 0 K, with the film strained to the substrate. Indices are on the axes of each space group's standard setting. Each crystal was relaxed beforehand in r²SCAN+rVV10 in VASP. The learned potential PET-MAD ranked its faces and endings, and with D3 chose the arrangement, and but for magnetic metals and some other magnets set the film's thinning and inner displacements and each slab's far face, which DFT holds as they are. r²SCAN+rVV10 in our DFT code (PAW, 480 eV, dipole correction) relaxed up to 6 Å on each side of the interface, and the same atoms of each slab alone, for up to three pairs of endings. The values are those of the pair with the highest work of separation less the cost of its two cuts, which is the potential's less what the bare slabs gain in DFT. Band edges are those of the unstrained bulk crystals in HSE06, plus any spin–orbit shift from r²SCAN in VASP, lined up by the atoms' potentials in each slab's middle, and followed to the interface along any field there.", "check_against_measurements": {"summary": "The barriers were compared with published measurements on 249 pairs, whatever face was measured and with a pair's two barriers related by its measured gap, and were 0.45 eV off for electrons and 0.53 for holes (root mean square), with the largest misses on wide gaps. Their differences between two substrates under one metal beat predicting none, though for electrons only narrowly without the gaps of over 5 eV, but those between two metals on one substrate didn't: they were 0.44 eV off against 0.38, though 70% of those measured at 0.2 eV or more had the right sign. The works were compared with those of 62 pairs, mostly from liquid drops on ceramics or glass and then raised by 28% (the median by which the solid metals' calculated surface energies exceed their liquids' measured surface tensions), and were 0.76 J/m² too high on average, most of all on nitrides, SiC and diamond, and their differences were worse than predicting none (1.04 against 0.54 J/m²). The dipole is unchecked. Where two metals' barriers were calculated to differ by 0.65 eV or more, the measured difference was typically a third of that, so a ranking of metals is the calculation's, and may not hold in real contacts. The 25 electron barriers that were calculated at 0.6 eV or less, with 1.5 eV or more for holes, were 0.5 eV too low on average. About a fifth of the library was added after this comparison: most of its magnets, ordered alloys and semimetals, every crystal of over 24 atoms, and those with Pr, Nd or a noble gas. Eleven electron barriers with those metals, seven of them Cr's, were then 0.77 eV off, or 0.43 without Cr on BN, which was 2.2 eV too low. Three more were stopped unfinished.", "properties": {"electron barrier": {"bar": "missed, with an error in a change of substrate of 0.63 eV, against a bar of 0.40 and 1.31 for predicting no change", "least_change_taken_as_resolved": "0.65 eV"}, "hole barrier": {"bar": "missed, with an error in a change of substrate of 0.80 eV, against a bar of 0.40 and 1.71 for predicting no change", "least_change_taken_as_resolved": "0.8 eV"}}, "failed": {"a barrier's change between two metals on one substrate": "an error of 0.44 eV, against a bar of 0.40 and 0.38 for predicting no change", "work of separation": "an error in a change of 1.04 J/m², against a bar of 0.45 and 0.54 for predicting no change"}}, "known_limit": "Against measurements of liquid metals on crystals with a gap, this method's works of separation did worse than predicting no change. They are those of ideal, clean faces, and can be many times the measured ones, above all on diamond, SiC and nitrides. Our DFT code often warns that a k-mesh, which is shifted off Γ, lacks the crystal's symmetry. For 107 bulk crystals with that warning, the HSE06 gaps were within 0.1 eV of VASP's. Its effect on the slabs is untested.", "warnings": ["TiW is a small ordered cell, which stands for a crystal whose mixed atoms are usually disordered.", "Nothing tests how far the two crystals would react in time, or whether this interface could be grown. Other faces, endings or oxygen contents can give very different values."], "substrate": {"formula": "BP", "space_group": "F-43m", "lattice_lengths_A": [4.527, 4.527, 4.527], "face": "(110)", "cells_in_the_ending": 1, "outer_planes_before_relaxing": "BP, BP at 1.6 Å", "on_the_relaxed_bare_face": "each element's outermost atom lies at a depth of 0.0 Å for P and 0.5 Å for B", "hse06_gap_eV": 1.95, "r2scan_rvv10_gap_without_spin_orbit_coupling_eV": 1.38, "spin_orbit_coupling_included": false, "bare_ionisation_energy_eV": 6.09, "bare_electron_affinity_eV": 4.14}, "film": {"formula": "TiW", "space_group": "Fd-3m", "lattice_lengths_A": [6.341, 6.341, 6.341], "face": "(110)", "cells_in_the_ending": 1, "outer_planes_before_relaxing": "Ti₂W₂, Ti₂W₂ at 2.2 Å", "on_the_relaxed_bare_face": "each element's outermost atom lies at a depth of 0.0 Å for Ti and 0.2 Å for W", "note": "The lattice lengths are the unstrained crystal's, and the bare levels the strained film's.", "bare_work_function_eV": 4.65}, "fit": "1 cell of TiW(110) on 2 of BP(110), with [1-10] along [001], in 29.0 Å² and 80 atoms; the film is strained by +1.0% and +1.0% in the plane and −1.1% along its normal", "values": {"electron_barrier_eV": 0.96, "hole_barrier_eV": 0.99, "work_of_separation_J_per_m2": 4.55, "shortest_distance_across_A": 2.25, "interface_dipole_eV": -0.45}, "standard_errors": {}, "definitions": {"electron_barrier_eV": "The substrate's conduction edge less the Fermi level.", "hole_barrier_eV": "The Fermi level less the substrate's valence edge.", "work_of_separation_J_per_m2": "The energy to part the interface into two relaxed slabs, with the film still strained.", "shortest_distance_across_A": "The shortest distance between an atom of the substrate and one of the film.", "interface_dipole_eV": "How far joining raises the film's levels against the substrate's, from where a common vacuum level puts them."}, "search": ["the learned potential PET-MAD, with D3's dispersion, relaxed 32 placings, and has a work of separation of 4.76 J/m² for this one", "BP ends, before relaxing and in one cell of its face, in BP, BP at 1.6 Å", "TiW ends, before relaxing and in one cell of its face, in Ti₂W₂, Ti₂W₂ at 2.2 Å", "TiW's indices are on its ordered cell's axes, and its (110) is the (110) face of its parent bcc"], "other_endings": [], "bonding": "shortest distance across 2.25 Å (Ti–B, the film's atom first); contacts within 1.17 times their covalent radii and 0.7 Å of both atoms' shortest: Ti–B 10.4 per nm² at 2.25–2.58 Å, W–B 10.4 per nm² at 2.27–2.60 Å, Ti–P 13.8 per nm² at 2.47–2.81 Å, W–P 13.8 per nm² at 2.49–2.99 Å", "structure": {"cell_A": [[0.0, 4.527, 0.0], [-6.402, 0.0, 0.0], [0.0, 0.0, 48.0]], "symbols": "B P B P B P B P B P B P B P B P B P B P B P B P B P B P B P B P B P B P B P B P B P B P B P B P B P B P B P B P Ti Ti W W Ti Ti W W Ti Ti W W Ti Ti W W Ti Ti W W Ti Ti W W", "substrate_atoms": 56, "positions_from_the_learned_potential_A": [[-1.6, 2.03, 7.53], [-3.2, 1.09, 7.06], [-3.2, 0.0, 8.78], [-1.6, 3.43, 8.8], [-1.6, 2.26, 10.41], [-3.2, 1.13, 10.4], [-3.2, 0.0, 12.01], [-1.6, 3.4, 12.01], [-1.6, 2.26, 13.61], [-3.2, 1.13, 13.61], [-3.2, 0.0, 15.21], [-1.6, 3.4, 15.21], [-1.6, 2.26, 16.81], [-3.2, 1.13, 16.81], [-3.2, 0.0, 18.41], [-1.6, 3.4, 18.41], [-1.6, 2.26, 20.01], [-3.2, 1.13, 20.01], [-3.2, 0.0, 21.61], [-1.6, 3.4, 21.61], [-1.6, 2.26, 23.2], [-3.2, 1.14, 23.21], [-3.21, 4.52, 24.8], [-1.6, 3.4, 24.79], [-1.6, 2.25, 26.36], [-3.2, 1.13, 26.41], [-3.15, 0.05, 28.0], [-1.6, 3.32, 28.02], [-4.8, 2.03, 7.53], [-6.4, 1.09, 7.06], [-6.4, 0.0, 8.78], [-4.8, 3.43, 8.8], [-4.8, 2.26, 10.41], [-6.4, 1.13, 10.4], [0.0, 0.0, 12.01], [-4.8, 3.4, 12.01], [-4.8, 2.26, 13.61], [0.0, 1.13, 13.61], [0.0, 0.0, 15.21], [-4.8, 3.4, 15.21], [-4.8, 2.26, 16.81], [0.0, 1.13, 16.81], [0.0, 0.0, 18.41], [-4.8, 3.4, 18.41], [-4.8, 2.26, 20.01], [0.0, 1.13, 20.01], [0.0, 0.0, 21.61], [-4.8, 3.4, 21.61], [-4.8, 2.26, 23.21], [-6.4, 1.13, 23.21], [-6.4, 4.52, 24.8], [-4.8, 3.39, 24.8], [-4.8, 2.26, 26.4], [-0.0, 1.13, 26.41], [-0.06, 0.09, 28.05], [-4.8, 3.37, 28.06], [-1.57, 3.39, 40.94], [-3.22, 1.13, 40.94], [-6.39, 1.13, 40.77], [-4.81, 3.39, 40.76], [-4.8, 1.13, 38.68], [-6.39, 3.39, 38.68], [-3.19, 3.4, 38.72], [-1.6, 1.13, 38.73], [-1.59, 3.4, 36.48], [-3.19, 1.13, 36.48], [-6.39, 1.13, 36.48], [-4.79, 3.4, 36.48], [-4.79, 1.13, 34.25], [-6.39, 3.39, 34.27], [-3.2, 3.39, 34.28], [-1.59, 1.13, 34.26], [-1.58, 3.39, 32.11], [-3.2, 1.12, 31.99], [-6.39, 1.12, 32.0], [-4.8, 3.39, 32.09], [-4.79, 1.12, 29.64], [-0.0, 3.37, 29.94], [-3.19, 3.38, 29.96], [-1.59, 1.15, 29.79]], "relaxed_positions_A": [[-1.6, 2.03, 7.53], [-3.2, 1.09, 7.06], [-3.2, 0.0, 8.78], [-1.6, 3.43, 8.8], [-1.6, 2.26, 10.41], [-3.2, 1.13, 10.4], [-3.2, 0.0, 12.01], [-1.6, 3.4, 12.01], [-1.6, 2.26, 13.61], [-3.2, 1.13, 13.61], [-3.2, 0.0, 15.21], [-1.6, 3.4, 15.21], [-1.6, 2.26, 16.81], [-3.2, 1.13, 16.81], [-3.2, 0.0, 18.41], [-1.6, 3.4, 18.41], [-1.6, 2.26, 20.01], [-3.2, 1.13, 20.01], [-3.2, 0.0, 21.61], [-1.6, 3.4, 21.61], [-1.6, 2.26, 23.21], [-3.2, 1.13, 23.21], [-3.21, 4.52, 24.82], [-1.6, 3.4, 24.81], [-1.6, 2.24, 26.38], [-3.2, 1.12, 26.43], [-3.14, 0.06, 28.04], [-1.59, 3.3, 28.03], [-4.8, 2.03, 7.53], [-6.4, 1.09, 7.06], [-6.4, 0.0, 8.78], [-4.8, 3.43, 8.8], [-4.8, 2.26, 10.41], [-6.4, 1.13, 10.4], [0.0, 0.0, 12.01], [-4.8, 3.4, 12.01], [-4.8, 2.26, 13.61], [0.0, 1.13, 13.61], [0.0, 0.0, 15.21], [-4.8, 3.4, 15.21], [-4.8, 2.26, 16.81], [0.0, 1.13, 16.81], [0.0, 0.0, 18.41], [-4.8, 3.4, 18.41], [-4.8, 2.26, 20.01], [0.0, 1.13, 20.01], [0.0, 0.0, 21.61], [-4.8, 3.4, 21.61], [-4.8, 2.26, 23.21], [-6.4, 1.13, 23.21], [-6.4, 4.52, 24.81], [-4.8, 3.39, 24.81], [-4.8, 2.26, 26.42], [-0.0, 1.12, 26.43], [-0.06, 0.08, 28.06], [-4.8, 3.37, 28.07], [-1.58, 3.43, 40.94], [-3.22, 1.16, 40.94], [-6.4, 1.17, 40.77], [-4.81, 3.43, 40.77], [-4.8, 1.17, 38.69], [-6.4, 3.43, 38.69], [-3.2, 3.43, 38.73], [-1.61, 1.17, 38.73], [-1.6, 3.43, 36.49], [-3.2, 1.17, 36.49], [-6.4, 1.17, 36.49], [-4.8, 3.43, 36.49], [-4.8, 1.16, 34.27], [-6.39, 3.43, 34.27], [-3.2, 3.43, 34.29], [-1.59, 1.17, 34.27], [-1.59, 3.42, 32.13], [-3.18, 1.16, 32.03], [-6.39, 1.17, 32.03], [-4.79, 3.42, 32.11], [-4.79, 1.14, 29.7], [-0.0, 3.4, 29.96], [-3.19, 3.4, 29.97], [-1.6, 1.18, 29.8]], "largest_force_eV_per_A": 0.015}, "run_times": ["structure search with the learned potential PET-MAD and D3 (80 atoms): 185 s on 16 vCPUs (AMD EPYC).", "r²SCAN+rVV10 potentials and edges of a bulk crystal in our DFT code (2 atoms): 6 s on 16 vCPUs (Intel Xeon).", "HSE06 band edges of a bulk crystal in our DFT code (2 atoms): 7 s on 16 vCPUs (Intel Xeon).", "r²SCAN+rVV10 relaxation of a slab in our DFT code, 3 runs (24 to 80 atoms): 49 to 291 s each on 16 vCPUs (Intel Xeon).", "r²SCAN+rVV10 single point of a slab in our DFT code, 3 runs (24 to 80 atoms): 47 to 177 s each on 16 vCPUs (AMD EPYC, Intel Xeon)."]}